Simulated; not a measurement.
{"formula": "Ca5Nb4O15", "space_group": "P-3m1", "property": "band gap", "method": {"name": "HSE06, without phonons or spin–orbit coupling, but for the values that name the coupling", "program": "dft"}, "values": {"band_gap_eV": 4.04, "gap_type": "indirect", "valence_top_at": "A", "conduction_bottom_at": "Γ", "least_direct_gap_eV": 4.12, "least_direct_gap_at": "A", "band_gap_with_spin_orbit_eV": 4.01}, "structure": {"cell": {"a": 5.576, "c": 11.302}, "sites": [["Ca", "1a", 0, 0, 0], ["Ca", "2d", "1/3", "2/3", 0.2349], ["Ca", "2d", "1/3", "2/3", 0.549], ["Nb", "2c", 0, 0, 0.3218], ["Nb", "2d", "1/3", "2/3", 0.894], ["O", "3e", 0.5, 0, 0], ["O", "6i", 0.1629, 0.8371, 0.8048], ["O", "6i", 0.1727, 0.8273, 0.3948]], "relaxed_in": "r²SCAN", "starting_structure": "a guess, made by putting other elements into another crystal's structure, and relaxing or resizing it with learned potentials"}, "ground_state": {"method": "r²SCAN", "program": "dft", "energy_above_hull_meV_per_atom": 94, "band_gap_eV": 3.12, "magnetic_order": "none"}, "notes_on_the_results": {"notes": ["At their nearest, the two edges' k-points lie 0.28 Å⁻¹ apart.", "The gap with spin–orbit coupling is HSE06's, less the 0.03 eV that the coupling takes from the gap in r²SCAN on this structure."], "on_the_method": {"known_error": "In our tests on 35 oxides of early transition metals to which it gave over 4 eV, HSE06's gap was always wider than the measured one, mostly an edge of absorption, by 1.0 eV on average."}}, "run_times": {"this_property": ["HSE06 single point with band energies (24 atoms, 36 k-points, bands at 1 k-point): 31 s on 16 vCPUs (AMD EPYC).", "r²SCAN+SOC single point with band energies (24 atoms, 36 k-points, with a search for the band edges over many further k-points): 19 s on 16 vCPUs (AMD EPYC).", "Together these used 13 vCPU-minutes.", "Of these, the runs added for a study of the band edges with spin–orbit coupling (methods run: r²SCAN+SOC) used 5.1 vCPU-minutes.", "A calculation may also rest on runs that weren't added for it."]}}